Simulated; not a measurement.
{"formula": "CeScS3", "space_group": "Cmcm", "property": "magnetic ground state among collinear orders", "method": {"name": "r²SCAN", "program": "dft", "known_error": "On compounds of Ce, Yb and the actinides in our tests, it told rightly whether a magnet has a net moment or is an antiferromagnet in 29 of 41, and gave moments to 30 of 43 that have no magnetic order. Its competing phases and elements may have used any of our builds. Put on one zero, their energies agreed within 0.13 meV per atom in nine of ten, but about one magnetic run in fifty ended in another state."}, "notes": ["The moments are spins alone, and a site's is that within a sphere whose radius is about 0.4 of its atom's shortest bond.", "The polarisation is averaged over about 0.1 eV.", "r²SCAN leaves the 4f electron of trivalent Ce at the Fermi level, which can make an insulator a metal. A partly filled 4f shell has several states in r²SCAN, and a calculation can end in one that is up to 0.1 eV per atom above the lowest.", "r²SCAN can give a metal moments that are too large, or that the real one lacks, and can choose the wrong order.", "The moment on Ce is the spin alone, without the orbital moment, which opposes the spin and is usually larger."], "caution": "Some of these results are doubtful; see the notes after them.", "values": {"magnetic_order": "ferromagnetic", "kind_of_order_is_decided_in_this_method": false, "net_moment_μB_per_formula_unit": 1.0, "magnetisation_T": 0.11, "site_moments_μB": {"Ce": 0.96}, "list_of_orders_from_another_structure_or_filling": [{"order": "spins opposed in half of the Ce–Ce pairs at 3.80 Å, 3/4 at 5.02 Å and 3/4 at 6.43 Å", "energy_meV_per_magnetic_atom": -91}, {"order": "spins opposed in all of the Ce–Ce pairs at 3.80 Å, half at 5.02 Å and half at 6.43 Å", "energy_meV_per_magnetic_atom": -76}, {"order": "spins opposed in none of the Ce–Ce pairs at 3.80 Å, all at 5.02 Å and all at 6.43 Å", "energy_meV_per_magnetic_atom": -1.1}, {"order": "spins opposed in none of the Ce–Ce pairs at 3.80 Å, none at 5.02 Å and all at 6.43 Å", "energy_meV_per_magnetic_atom": -0.4}, {"order": "parallel spins", "energy_meV_per_magnetic_atom": 0}]}, "structure": {"cell": {"a": 3.828, "b": 12.257, "c": 9.312}, "sites": [["Ce", "4c", 0, 0.2541, 0.25], ["Sc", "4a", 0, 0, 0], ["S", "4c", 0, 0.9225, 0.25], ["S", "8f", 0, 0.3616, 0.5589]], "relaxed_in": "r²SCAN", "starting_structure": "a guess, made by putting other elements into another crystal's structure, and relaxing or resizing it with learned potentials"}, "ground_state": {"method": "r²SCAN", "program": "dft", "energy_above_hull_meV_per_atom": 0}, "notes_on_the_results": {"notes": ["By their coarse meshes of k-points, the list's energies can be several meV off.", "The magnetic order is undecided, since the lowest states are too close to rank with confidence. One of them has opposed spins and no net moment, and the values are for another.", "This is the lowest state found from nine collinear starts. The list's distances and energies, per Ce, are from rougher runs with fewer k-points, on the structure to which parallel spins first relaxed. With the two compared states relaxed and with the full k-points, the best other state lies 3.1 meV per Ce higher. The list leaves out further states, from −0.3 up.", "Parallel spins gain 97 meV per Ce by a distortion that changes the crystal's symmetry, to which an opposed order led, and the comparison allows for that. Much of that gain may come from another filling of the f orbitals, and not from the atoms' moves.", "The list is from before parallel spins gained 97 meV per Ce, so its differences hold much of that gain, and aren't couplings of the spins.", "It isn't a half-metal: the minority spin has a gap of 0.84 eV, but the bands that touch have opposite spins.", "The ground state's bands, in r²SCAN, touch or overlap only slightly, and that functional can close a real gap."]}}